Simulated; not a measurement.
{"material": "Fm-3m Cs₂PbCl₆(110) on Fd-3m Lu₂Sn₂O₇(110)", "family": "junctions of semiconductors and insulators", "design": {"substrate": "Lu2Sn2O7", "film": "Cs2PbCl6", "fit": 1}, "method": "One abrupt interface between two stoichiometric slabs in vacuum, at 0 K, with the film strained to the substrate. Indices are on the axes of each space group's standard setting. Each crystal was relaxed beforehand in r²SCAN+rVV10 in VASP. The learned potential PET-MAD ranked its faces and endings, and with D3 chose the arrangement, and but for magnetic metals and some other magnets set the film's thinning and inner displacements and each slab's far face, which DFT holds as they are. r²SCAN+rVV10 in our DFT code (PAW, 480 eV, dipole correction) relaxed up to 6 Å on each side of the interface, and the same atoms of each slab alone, for up to three pairs of endings. The values are those of the pair with the highest work of separation less the cost of its two cuts, which is the potential's less what the bare slabs gain in DFT. Band edges are those of the unstrained bulk crystals in HSE06, plus any spin–orbit shift from r²SCAN in VASP, lined up by the atoms' potentials in each slab's middle, and followed to the interface along any field there.", "check_against_measurements": {"summary": "The valence offsets were compared with published measurements on 103 pairs, whatever face was measured, and the conduction offsets on 40, many of them derived from measured gaps. They were 0.91 and 0.93 eV off (root mean square). Half of the valence offsets were within 0.38 eV, but 19 missed by over 1 eV, and the worst by 3.9 eV. Sorted afterwards, those with a face that is said to be made neutral by a partly filled plane, or with a warning of a field, did no better than predicting no change, and those with a gap of over 6 eV were about 1.2 eV off. The work and the dipole are unchecked. About a fifth of the library was added after this comparison: most of its magnets, ordered alloys and semimetals, every crystal of over 24 atoms, and those with Pr, Nd or a noble gas.", "properties": {"valence offset": {"bar": "missed, with a mean error in a change of 0.92 eV, against a bar of 0.35 and 1.76 for predicting no change", "least_change_taken_as_resolved": "0.95 eV"}, "conduction offset": {"bar": "missed, with a mean error in a change of 0.70 eV, against a bar of 0.35 and 1.42 for predicting no change", "least_change_taken_as_resolved": "0.95 eV"}}}, "known_limit": "Where our DFT code holds a lanthanide's 4f shell in the core, it uses pslibrary's PAW files with an added f projector. That projector was set by agreement with VASP, so a repeat in VASP isn't wholly independent. Our DFT code often warns that a k-mesh, which is shifted off Γ, lacks the crystal's symmetry. For 107 bulk crystals with that warning, the HSE06 gaps were within 0.1 eV of VASP's. Its effect on the slabs is untested.", "warnings": ["The 4f electrons of Lu are held in the core, as for a trivalent atom, by pslibrary's PAW files with an added f projector that was set by agreement with VASP.", "Nothing tests how far the two crystals would react in time, or whether this interface could be grown. Other faces, endings or oxygen contents can give very different values."], "caution": "Some of these results are doubtful; see the notes after them.", "substrate": {"formula": "Lu2Sn2O7", "space_group": "Fd-3m", "lattice_lengths_A": [10.24, 10.24, 10.24], "face": "(110)", "cells_in_the_ending": 1, "outer_planes_before_relaxing": "LuSnO₂, O₂ at 0.5 Å, Lu₂Sn₂O₆ at 2.0 Å (the cut goes through a plane of Lu₂Sn₂O₄, and leaves it partly filled, with LuSnO₂)", "on_the_relaxed_bare_face": "each element's outermost atom lies at a depth of 0.0 Å for O, 0.1 Å for Sn and 0.3 Å for Lu", "hse06_gap_eV": 4.45, "r2scan_rvv10_gap_without_spin_orbit_coupling_eV": 3.46, "spin_orbit_coupling_included": true, "bare_ionisation_energy_eV": 7.24, "bare_electron_affinity_eV": 2.79}, "film": {"formula": "Cs2PbCl6", "space_group": "Fm-3m", "lattice_lengths_A": [10.377, 10.377, 10.377], "face": "(110)", "cells_in_the_ending": 1, "outer_planes_before_relaxing": "Cl₂, Cs₂PbCl₂ at 1.8 Å (the cut goes through a plane of Cl₄, and leaves it partly filled, with Cl₂)", "on_the_relaxed_bare_face": "each element's outermost atom lies at a depth of 0.0 Å for Cl, 1.7 Å for Pb and 1.9 Å for Cs", "note": "The lattice lengths are the unstrained crystal's, and the bare levels the strained film's.", "hse06_gap_eV": 2.42, "r2scan_rvv10_gap_without_spin_orbit_coupling_eV": 1.59, "spin_orbit_coupling_included": true, "bare_ionisation_energy_eV": 8.28, "bare_electron_affinity_eV": 5.86}, "fit": "1 cell of Cs₂PbCl₆(110) on 1 of Lu₂Sn₂O₇(110), with [1-10] along [1-10], in 74.1 Å² and 155 atoms; the film is strained by −1.3% and −1.3% in the plane and +1.2% along its normal", "values": {"valence_offset_eV": -1.25, "conduction_offset_eV": -3.27, "work_of_separation_J_per_m2": 0.52, "shortest_distance_across_A": 2.83, "interface_dipole_eV": -0.2, "alignment": "staggered (type II), with the lower conduction edge in Cs₂PbCl₆ and the higher valence edge in Lu₂Sn₂O₇"}, "standard_errors": {}, "definitions": {"valence_offset_eV": "The film's valence edge less the substrate's.", "conduction_offset_eV": "The film's conduction edge less the substrate's.", "work_of_separation_J_per_m2": "The energy to part the interface into two relaxed slabs, with the film still strained.", "shortest_distance_across_A": "The shortest distance between an atom of the substrate and one of the film.", "interface_dipole_eV": "How far joining raises the film's levels against the substrate's, from where a common vacuum level puts them."}, "search": ["the learned potential PET-MAD, with D3's dispersion, relaxed 32 placings, and has a work of separation of 0.60 J/m² for this one", "Lu₂Sn₂O₇ ends, before relaxing and in one cell of its face, in LuSnO₂, O₂ at 0.5 Å, Lu₂Sn₂O₆ at 2.0 Å (the cut goes through a plane of Lu₂Sn₂O₄, and leaves it partly filled, with LuSnO₂)", "Cs₂PbCl₆ ends, before relaxing and in one cell of its face, in Cl₂, Cs₂PbCl₂ at 1.8 Å (the cut goes through a plane of Cl₄, and leaves it partly filled, with Cl₂)"], "other_endings": [], "bonding": "shortest distance across 2.83 Å (Cl–Sn, the film's atom first); contacts within 1.17 times their covalent radii and 0.7 Å of both atoms' shortest: Cl–Lu 1.3 per nm² at 2.97 Å, Cs–O 5.4 per nm² at 3.17–3.18 Å, Cs–Sn 2.7 per nm² at 3.50–3.70 Å", "structure": {"cell_A": [[7.241, 0.0, 0.0], [0.0, 10.24, 0.0], [0.0, 0.0, 50.4]], "symbols": "O O Lu Sn O O Lu Lu Sn Sn O O O O O O O O O O Lu Lu Sn Sn O O O O Lu Lu Sn Sn O O O O O O O O O O Lu Lu Sn Sn O O O O Lu Lu Sn Sn O O O O O O O O O O Lu Lu Sn Sn O O O O Lu Lu Sn Sn O O O O O O O O O O Lu Lu Sn Sn O O O O Lu Lu Sn Sn O O O O O O O O Lu Sn O O Cl Cl Cs Cs Pb Cl Cl Cl Cl Cl Cl Cs Cs Pb Cl Cl Cl Cl Cl Cl Cs Cs Pb Cl Cl Cl Cl Cl Cl Cs Cs Pb Cl Cl Cl Cl Cl Cl Cs Cs Pb Cl Cl Cl Cl", "substrate_atoms": 110, "positions_from_the_learned_potential_A": [[5.52, 7.59, 6.57], [1.72, 7.59, 6.57], [3.62, 8.93, 6.88], [7.24, 8.69, 6.76], [1.47, 10.15, 6.9], [5.76, 10.15, 6.9], [1.82, 6.45, 8.57], [5.42, 6.45, 8.57], [1.73, 1.21, 8.43], [5.51, 1.21, 8.43], [3.62, 7.94, 8.66], [7.24, 5.31, 8.63], [7.24, 2.2, 8.36], [3.62, 0.84, 7.91], [7.24, 8.06, 8.64], [3.62, 5.1, 8.42], [1.66, 0.01, 10.06], [2.06, 2.61, 9.88], [5.17, 2.61, 9.88], [5.58, 0.01, 10.06], [7.24, 3.9, 10.18], [3.62, 8.85, 10.57], [0.0, 9.01, 10.38], [3.62, 3.92, 10.11], [5.68, 7.73, 10.69], [5.18, 5.11, 10.62], [2.05, 5.11, 10.62], [1.56, 7.73, 10.69], [5.41, 1.36, 12.13], [1.83, 1.36, 12.13], [5.45, 6.37, 12.18], [1.79, 6.37, 12.17], [7.24, 2.58, 12.11], [3.62, 0.04, 12.21], [3.62, 7.31, 12.2], [7.24, 5.46, 12.19], [3.62, 2.96, 12.06], [0.0, 9.95, 12.15], [5.19, 5.12, 13.73], [5.67, 7.68, 13.73], [1.57, 7.68, 13.73], [2.05, 5.12, 13.73], [3.62, 8.96, 13.97], [0.0, 3.84, 13.97], [3.62, 3.84, 13.97], [0.0, 8.96, 13.97], [2.05, 2.56, 14.21], [1.57, 0.0, 14.21], [5.67, 10.24, 14.21], [5.19, 2.56, 14.21], [1.81, 6.4, 15.78], [5.43, 6.4, 15.78], [1.81, 1.28, 15.78], [5.43, 1.28, 15.78], [3.62, 7.68, 15.78], [0.0, 5.12, 15.78], [0.0, 2.22, 15.78], [3.62, 0.34, 15.78], [0.0, 8.02, 15.78], [3.62, 4.78, 15.78], [1.57, 0.0, 17.35], [2.05, 2.56, 17.35], [5.19, 2.56, 17.35], [5.67, 0.0, 17.35], [0.0, 3.84, 17.59], [3.62, 8.96, 17.59], [0.0, 8.96, 17.59], [3.62, 3.84, 17.59], [5.67, 7.68, 17.83], [5.19, 5.12, 17.83], [2.05, 5.12, 17.83], [1.57, 7.68, 17.83], [5.4, 1.35, 19.54], [1.84, 1.35, 19.54], [5.44, 6.38, 19.41], [1.8, 6.38, 19.41], [7.24, 2.58, 19.45], [3.62, 0.03, 19.37], [3.62, 7.31, 19.36], [7.24, 5.49, 19.31], [3.62, 2.96, 19.47], [7.24, 9.94, 19.41], [5.22, 5.06, 20.92], [5.67, 7.71, 20.9], [1.57, 7.71, 20.9], [2.03, 5.06, 20.92], [3.62, 8.92, 21.14], [7.24, 3.8, 21.4], [3.62, 3.9, 21.42], [0.0, 9.01, 21.2], [2.13, 2.54, 21.61], [1.65, 10.22, 21.5], [5.59, 10.22, 21.5], [5.11, 2.54, 21.62], [1.82, 6.39, 22.99], [5.42, 6.4, 22.99], [1.78, 1.22, 23.19], [5.46, 1.22, 23.19], [3.62, 7.82, 22.95], [7.24, 5.22, 22.95], [0.0, 1.97, 22.77], [3.62, 0.44, 23.34], [0.0, 7.95, 22.89], [3.62, 5.09, 23.08], [1.45, 10.05, 24.62], [5.79, 10.05, 24.62], [3.62, 8.87, 24.82], [0.0, 8.62, 24.73], [5.58, 7.45, 25.0], [1.66, 7.45, 25.0], [1.78, 3.04, 43.83], [5.45, 3.04, 43.83], [0.0, 0.57, 41.98], [7.24, 5.52, 41.98], [3.62, 3.04, 42.13], [3.62, 5.59, 42.05], [3.61, 0.49, 42.05], [5.38, 3.04, 40.26], [1.86, 3.04, 40.26], [5.46, 8.17, 40.18], [1.77, 8.16, 40.18], [3.62, 5.59, 38.35], [3.62, 0.49, 38.35], [0.0, 8.16, 38.35], [0.01, 0.45, 38.35], [7.24, 5.64, 38.35], [1.79, 8.16, 36.54], [5.45, 8.17, 36.54], [1.83, 3.05, 36.45], [5.41, 3.04, 36.45], [0.0, 0.47, 34.64], [7.24, 5.61, 34.63], [3.62, 3.04, 34.64], [3.63, 5.57, 34.63], [3.62, 0.52, 34.64], [5.41, 3.04, 32.82], [1.83, 3.05, 32.82], [5.45, 8.17, 32.73], [1.79, 8.16, 32.73], [3.62, 5.59, 30.81], [3.62, 0.52, 30.85], [0.0, 8.15, 30.93], [0.0, 0.45, 30.98], [7.23, 5.63, 30.94], [1.75, 8.17, 29.1], [5.49, 8.18, 29.1], [1.76, 3.09, 29.1], [5.49, 3.09, 29.11], [0.0, 0.78, 27.42], [0.0, 5.57, 27.06], [3.62, 3.09, 27.21], [3.63, 5.72, 27.12], [3.62, 0.02, 27.1], [5.42, 3.06, 24.92], [1.82, 3.06, 24.91]], "relaxed_positions_A": [[5.52, 7.59, 6.57], [1.72, 7.59, 6.57], [3.62, 8.93, 6.88], [7.24, 8.69, 6.76], [1.47, 10.15, 6.9], [5.76, 10.15, 6.9], [1.82, 6.45, 8.57], [5.42, 6.45, 8.57], [1.73, 1.21, 8.43], [5.51, 1.21, 8.43], [3.62, 7.94, 8.66], [7.24, 5.31, 8.63], [7.24, 2.2, 8.36], [3.62, 0.84, 7.91], [7.24, 8.06, 8.64], [3.62, 5.1, 8.42], [1.66, 0.01, 10.06], [2.06, 2.61, 9.88], [5.17, 2.61, 9.88], [5.58, 0.01, 10.06], [7.24, 3.9, 10.18], [3.62, 8.85, 10.57], [0.0, 9.01, 10.38], [3.62, 3.92, 10.11], [5.68, 7.73, 10.69], [5.18, 5.11, 10.62], [2.05, 5.11, 10.62], [1.56, 7.73, 10.69], [5.41, 1.36, 12.13], [1.83, 1.36, 12.13], [5.45, 6.37, 12.18], [1.79, 6.37, 12.17], [7.24, 2.58, 12.11], [3.62, 0.04, 12.21], [3.62, 7.31, 12.2], [7.24, 5.46, 12.19], [3.62, 2.96, 12.06], [0.0, 9.95, 12.15], [5.19, 5.12, 13.73], [5.67, 7.68, 13.73], [1.57, 7.68, 13.73], [2.05, 5.12, 13.73], [3.62, 8.96, 13.97], [0.0, 3.84, 13.97], [3.62, 3.84, 13.97], [0.0, 8.96, 13.97], [2.05, 2.56, 14.21], [1.57, 0.0, 14.21], [5.67, 10.24, 14.21], [5.19, 2.56, 14.21], [1.81, 6.4, 15.78], [5.43, 6.4, 15.78], [1.81, 1.28, 15.78], [5.43, 1.28, 15.78], [3.62, 7.68, 15.78], [0.0, 5.12, 15.78], [0.0, 2.22, 15.78], [3.62, 0.34, 15.78], [0.0, 8.02, 15.78], [3.62, 4.78, 15.78], [1.57, 0.0, 17.35], [2.05, 2.56, 17.35], [5.19, 2.56, 17.35], [5.67, 0.0, 17.35], [0.0, 3.84, 17.59], [3.62, 8.96, 17.59], [0.0, 8.96, 17.59], [3.62, 3.84, 17.59], [5.67, 7.68, 17.83], [5.19, 5.12, 17.83], [2.05, 5.12, 17.83], [1.57, 7.68, 17.83], [5.41, 1.35, 19.41], [1.83, 1.35, 19.41], [5.45, 6.37, 19.38], [1.79, 6.37, 19.38], [7.24, 2.58, 19.44], [3.62, 0.04, 19.34], [3.62, 7.32, 19.36], [7.24, 5.45, 19.35], [3.62, 2.94, 19.49], [7.24, 9.98, 19.4], [5.21, 5.1, 20.93], [5.67, 7.72, 20.87], [1.57, 7.72, 20.87], [2.03, 5.1, 20.93], [3.62, 8.86, 21.0], [7.24, 3.87, 21.36], [3.62, 3.92, 21.42], [0.0, 9.02, 21.15], [2.08, 2.61, 21.66], [1.67, 10.24, 21.46], [5.57, 10.24, 21.46], [5.16, 2.61, 21.66], [1.83, 6.45, 22.9], [5.41, 6.45, 22.9], [1.76, 1.2, 23.09], [5.48, 1.2, 23.09], [3.62, 7.92, 22.89], [7.24, 5.3, 22.9], [0.0, 2.12, 23.03], [3.62, 0.66, 23.54], [0.0, 8.0, 22.85], [3.62, 5.15, 23.07], [1.46, 10.08, 24.57], [5.78, 10.08, 24.57], [3.62, 8.95, 24.68], [0.0, 8.63, 24.69], [5.55, 7.5, 24.95], [1.69, 7.5, 24.95], [1.78, 3.08, 43.58], [5.45, 3.08, 43.57], [0.0, 0.61, 41.73], [7.24, 5.55, 41.72], [3.62, 3.08, 41.87], [3.62, 5.63, 41.79], [3.61, 0.53, 41.79], [5.38, 3.08, 40.0], [1.86, 3.08, 40.0], [5.47, 8.21, 39.92], [1.77, 8.2, 39.92], [3.62, 5.63, 38.09], [3.62, 0.53, 38.09], [0.0, 8.2, 38.09], [0.01, 0.49, 38.09], [7.24, 5.68, 38.09], [1.79, 8.2, 36.28], [5.45, 8.2, 36.28], [1.83, 3.09, 36.19], [5.41, 3.08, 36.19], [0.0, 0.51, 34.38], [7.24, 5.65, 34.38], [3.62, 3.08, 34.38], [3.63, 5.61, 34.38], [3.62, 0.56, 34.38], [5.41, 3.08, 32.57], [1.83, 3.08, 32.57], [5.45, 8.21, 32.48], [1.79, 8.2, 32.48], [3.62, 5.65, 30.67], [3.62, 0.55, 30.71], [0.0, 8.21, 30.67], [0.0, 0.51, 30.75], [7.24, 5.68, 30.66], [1.78, 8.25, 28.85], [5.47, 8.25, 28.85], [1.86, 3.11, 28.8], [5.38, 3.11, 28.8], [0.0, 0.78, 27.24], [0.0, 5.67, 26.9], [3.62, 3.14, 26.95], [3.62, 5.64, 27.02], [3.62, 0.49, 27.05], [5.45, 3.12, 25.18], [1.8, 3.12, 25.18]], "largest_force_eV_per_A": 0.071}, "notes_on_the_results": {"warnings": ["Lu₂Sn₂O₇'s bare levels, and so the dipole, are those of its partly filled plane, and may be far from a real surface's. So may the line-up, where the crystals hardly bond.", "Cs₂PbCl₆'s bare levels, and so the dipole, are those of its partly filled plane, and may be far from a real surface's. So may the line-up, where the crystals hardly bond."]}, "run_times": ["structure search with the learned potential PET-MAD and D3 (155 atoms): 676 s on 16 vCPUs (AMD EPYC).", "r²SCAN+rVV10 potentials and edges of a bulk crystal in our DFT code (22 atoms): 13 s on 16 vCPUs (Intel Xeon).", "HSE06 band edges of a bulk crystal in our DFT code (22 atoms): 126 s on 60 vCPUs (AMD EPYC).", "r²SCAN+rVV10 potentials and edges of a bulk crystal in our DFT code (9 atoms): 6 s on 16 vCPUs (AMD EPYC).", "HSE06 band edges of a bulk crystal in our DFT code (9 atoms): 17 s on 16 vCPUs (Intel Xeon).", "r²SCAN+rVV10 relaxation of a slab in our DFT code, 2 runs (110 to 155 atoms): 213 to 2,621 s each on 16 vCPUs (AMD EPYC, Intel Xeon).", "r²SCAN+rVV10 single point of a slab in our DFT code, 2 runs (110 to 155 atoms): 115 to 1,259 s each on 16 vCPUs (AMD EPYC, Intel Xeon).", "r²SCAN+rVV10 relaxation of a slab in our DFT code (45 atoms): 25 s on 16 vCPUs (AMD EPYC).", "r²SCAN+rVV10 single point of a slab in our DFT code (45 atoms): 25 s on 16 vCPUs (Intel Xeon)."]}